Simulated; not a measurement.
{"series": "Adsorption of NH3 on H-ended Si", "what_changes": "the face", "about": "These values are gathered from the members' own records, and the series may have further members that aren't given here. A pair of members is compared in the methods that have both. The methods disagree on it if two put it in opposite orders, each by more than any stated margin, and it's otherwise too close to tell if one is within that margin. Signs are counted likewise. A percentage is null where the mean size is within the margin. Agreement between methods doesn't show that they're right.", "quantities": [{"quantity": "adsorption energy, in eV", "methods_and_checks": ["Plane-wave PAW DFT, with one adsorbate in a periodic slab's cell. A learned potential proposed the poses, r²SCAN+rVV10 relaxed the best, and the other functionals took its lowest structure, which they relaxed again on metals and left as it was elsewhere, so another form may be lower in them. Each value is for the lowest structure found in which the adsorbate stays whole, counted from the clean slab and the free adsorbate, and is negative for binding. A member that reacted in every start, or in effect in its lowest structure, is missing. Reactions weren't searched for and no barrier was calculated, so a member with no remark on a lower product may be only metastable too. Members can also differ in their cell, as each one's coverage shows, and unlike surfaces in their slab's thickness and in how fully they're ended."], "members": [{"member": "Si(100)-(2×1), with one H on each dimer atom", "note": "0.8 per nm²; no bond to the surface; its class is unchecked against measurements", "r²SCAN+rVV10": -0.26, "rev-vdW-DF2": -0.24, "RPBE-D3": -0.22, "HSE06-D3": -0.27, "ωB97M-V": -0.31}, {"member": "Si(110), with one H on each top Si atom", "note": "0.8 per nm²; no bond to the surface; its class is unchecked against measurements", "r²SCAN+rVV10": -0.16, "rev-vdW-DF2": -0.15, "RPBE-D3": -0.14, "HSE06-D3": -0.16, "ωB97M-V": -0.18}, {"member": "Si(111), with one H on each top Si atom", "note": "0.9 per nm²; no bond to the surface; its class is unchecked against measurements", "r²SCAN+rVV10": -0.13, "rev-vdW-DF2": -0.12, "RPBE-D3": -0.1, "HSE06-D3": -0.13, "ωB97M-V": -0.17}], "agreement": {"margin": 0.05, "all methods": {"on_each_member's_sign": {"agree": 3, "disagree": 0}, "on_each_pair's_order": {"agree": 2, "disagree": 0, "too_close_to_tell": 1}}, "rev-vdW-DF2 against r²SCAN+rVV10": {"on_each_member's_sign": {"agree": 3, "disagree": 0}, "on_each_pair's_order": {"agree": 2, "disagree": 0, "too_close_to_tell": 1}, "mean_difference": 0.0133, "mean_absolute_difference_as_percent_of_the_mean_size": 7.3, "mean_absolute_difference_in_changes_between_members_as_percent_of_their_mean_size": 7.7}, "RPBE-D3 against r²SCAN+rVV10": {"on_each_member's_sign": {"agree": 3, "disagree": 0}, "on_each_pair's_order": {"agree": 2, "disagree": 0, "too_close_to_tell": 1}, "mean_difference": 0.03, "mean_absolute_difference_as_percent_of_the_mean_size": 16.4, "mean_absolute_difference_in_changes_between_members_as_percent_of_their_mean_size": 15.4}, "HSE06-D3 against r²SCAN+rVV10": {"on_each_member's_sign": {"agree": 3, "disagree": 0}, "on_each_pair's_order": {"agree": 2, "disagree": 0, "too_close_to_tell": 1}, "mean_difference": -0.00333, "mean_absolute_difference_as_percent_of_the_mean_size": 1.8, "mean_absolute_difference_in_changes_between_members_as_percent_of_their_mean_size": 7.7}, "ωB97M-V against r²SCAN+rVV10": {"on_each_member's_sign": {"agree": 3, "disagree": 0}, "on_each_pair's_order": {"agree": 2, "disagree": 0, "too_close_to_tell": 1}, "mean_difference": -0.0367, "mean_absolute_difference_as_percent_of_the_mean_size": 20.0, "mean_absolute_difference_in_changes_between_members_as_percent_of_their_mean_size": 23.1}}}]}